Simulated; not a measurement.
{"material": "amorphous Ge₃₅S₆₅", "family": "chalcogenide glasses", "design": {"Ge": 35, "As": 0, "Sb": 0, "Si": 0, "Ga": 0, "chalcogens": {"S": 100}}, "nominal_atomic_percent": {"Ge": 35, "S": 65.0}, "method": "One small cell of this glass, which a learned potential quenched from the melt. r²SCAN-D3 in the DFT code relaxed the atoms without spin, in a cell whose volume the potential had set, and HSE06 was run on the result. A gap lies between a cell's highest filled and lowest empty levels at Γ. The gap without tail states leaves about four orbitals per hundred atoms out of each band. The formation energy is from the elements' crystals, with no correction. The quench is many orders of magnitude faster than any real melt's, and the glass has no hydrogen or pores, so a deposited film may be denser or lighter. This composition may crystallise or unmix when it is really melted. In tests r²SCAN-D3 lowered the potential's resting cells by 20 to 75 meV/atom, so the potential's structures are approximate.", "check_against_measurements": "None of these values has been checked against measurements.", "atoms_in_the_cell": {"Ge": 28, "S": 52}, "shows_crystalline_order": false, "formation_energy_ev_per_atom": -0.266, "r2scan_gap_ev": 1.839, "r2scan_gap_without_tail_states_ev": 2.504, "hse06_gap_ev": 2.406, "hse06_gap_without_tail_states_ev": 3.186, "relaxation": {"converged": true, "steps": 14, "energy_change_ev": -1.744, "largest_force_left_ev_per_angstrom": 0.026}, "structure_from_the_learned_potential": {"cubic_cell_side_angstrom": 13.215, "positions_angstrom": {"Ge": [[1.882, 12.652, 5.267], [13.134, 6.074, 9.325], [0.101, 4.74, 12.693], [7.098, 6.76, 6.259], [8.46, 12.694, 1.337], [0.146, 1.953, 0.595], [12.845, 5.331, 5.776], [6.887, 4.601, 8.954], [8.1, 0.926, 4.188], [2.76, 9.948, 10.93], [9.665, 6.873, 4.894], [5.326, 10.298, 0.194], [2.983, 1.843, 7.546], [0.667, 12.395, 1.607], [9.502, 11.488, 10.727], [11.82, 5.852, 2.426], [3.352, 11.802, 8.51], [5.638, 2.749, 2.186], [5.347, 7.755, 1.611], [6.802, 3.923, 12.39], [10.159, 4.055, 7.91], [12.844, 1.61, 6.96], [9.718, 3.087, 0.669], [10.734, 8.638, 9.369], [9.67, 0.302, 6.669], [11.124, 10.907, 0.056], [5.265, 0.615, 12.497], [5.032, 5.799, 3.689]], "S": [[1.071, 5.463, 7.472], [1.575, 11.672, 9.806], [4.759, 0.819, 1.595], [4.954, 6.822, 5.689], [9.689, 10.763, 1.728], [5.47, 9.838, 2.374], [13.011, 12.772, 6.039], [8.559, 3.277, 9.418], [10.969, 12.763, 12.075], [9.672, 11.324, 7.251], [7.807, 2.754, 2.844], [8.315, 5.116, 5.3], [12.399, 0.75, 2.221], [1.047, 1.917, 8.63], [10.965, 3.837, 2.563], [3.086, 11.126, 6.381], [10.281, 0.565, 4.526], [6.823, 11.842, 12.767], [11.326, 6.889, 6.391], [7.182, 12.374, 3.277], [10.278, 7.411, 2.839], [5.094, 4.18, 0.572], [5.787, 3.595, 7.248], [0.404, 6.051, 3.783], [5.569, 8.187, 12.653], [4.456, 0.536, 8.586], [3.836, 3.93, 7.727], [4.619, 10.308, 9.547], [7.404, 6.729, 8.469], [10.937, 1.439, 8.178], [8.264, 8.494, 5.518], [7.306, 1.777, 12.18], [3.499, 6.79, 2.367], [13.016, 8.296, 9.526], [6.863, 6.439, 2.549], [2.793, 1.474, 5.347], [8.68, 4.979, 12.956], [3.368, 11.158, 12.889], [1.415, 0.327, 13.022], [1.332, 5.351, 10.934], [11.195, 5.1, 9.754], [10.3, 9.437, 11.726], [4.605, 3.639, 3.973], [12.296, 6.518, 0.33], [5.589, 4.791, 10.727], [11.021, 11.11, 8.79], [12.015, 2.901, 12.26], [12.444, 3.141, 5.368], [7.608, 1.143, 6.365], [1.376, 3.745, 1.046], [2.191, 11.86, 3.162], [13.153, 10.408, 0.82]]}}, "structure_relaxed_by_dft": {"cubic_cell_side_angstrom": 13.215, "positions_angstrom": {"Ge": [[1.793, 12.677, 5.116], [13.062, 6.134, 9.37], [0.115, 4.836, 12.67], [6.979, 6.704, 6.292], [8.97, 12.595, 1.793], [0.246, 2.029, 0.509], [12.805, 5.393, 5.815], [6.791, 4.558, 9.027], [8.036, 0.837, 4.358], [2.582, 9.974, 10.632], [9.541, 6.815, 4.903], [5.562, 10.418, 0.283], [2.997, 1.832, 7.46], [0.717, 12.446, 1.393], [9.486, 11.671, 10.613], [11.762, 5.763, 2.404], [3.186, 11.698, 8.249], [5.635, 2.763, 2.378], [5.198, 7.882, 1.65], [6.729, 3.712, 12.389], [10.121, 4.061, 7.954], [12.836, 1.673, 6.938], [9.835, 2.83, 0.571], [10.793, 8.811, 9.413], [9.695, 0.301, 6.69], [11.241, 10.942, 13.171], [5.763, 0.202, 0.002], [4.913, 5.886, 3.702]], "S": [[1.041, 5.698, 7.472], [1.447, 11.676, 9.604], [4.787, 0.748, 1.922], [4.827, 6.832, 5.732], [10.213, 10.669, 1.891], [5.193, 9.98, 2.405], [12.951, 12.868, 5.977], [8.498, 3.261, 9.455], [10.888, 12.833, 12.101], [9.793, 11.327, 7.25], [7.775, 2.629, 2.968], [8.145, 5.084, 5.285], [12.47, 0.787, 2.079], [1.062, 1.981, 8.567], [11.001, 3.718, 2.441], [2.871, 11.035, 6.136], [10.268, 0.787, 4.595], [7.37, 11.77, 0.036], [11.148, 6.754, 6.455], [7.468, 12.114, 3.559], [10.174, 7.275, 2.849], [5.104, 4.006, 0.642], [5.778, 3.547, 7.296], [0.314, 6.074, 3.812], [5.543, 8.354, 12.692], [4.364, 0.399, 8.434], [3.773, 3.929, 7.546], [4.337, 10.038, 9.11], [7.243, 6.689, 8.493], [10.951, 1.447, 8.209], [8.192, 8.447, 5.571], [6.926, 1.514, 11.865], [3.377, 6.84, 2.367], [13.034, 8.341, 9.665], [6.722, 6.564, 2.593], [2.741, 1.458, 5.253], [8.624, 4.663, 12.968], [4.23, 11.897, 12.487], [1.647, 0.491, 12.993], [1.348, 5.374, 10.909], [11.138, 5.149, 9.79], [10.166, 9.548, 11.712], [4.488, 3.727, 4.027], [12.298, 6.574, 0.372], [5.541, 4.782, 10.829], [11.16, 11.246, 8.821], [12.043, 2.99, 12.224], [12.51, 3.202, 5.35], [7.571, 0.946, 6.552], [1.402, 3.864, 0.993], [1.997, 11.725, 3.089], [0.182, 10.505, 0.39]]}}, "run_times": ["a learned potential's quench at 0.5 K/ps in LAMMPS, 4 melts to a run, 4 runs (400 atoms): 4,662 to 6,263 s each on 4 vCPUs (AMD EPYC, Intel Xeon).", "a learned potential's quench of 6 small cells in LAMMPS (80 atoms): 320 s on 4 vCPUs (AMD EPYC).", "r²SCAN-D3 relaxation, 6 runs (80 atoms): 56 to 293 s each on 16 vCPUs (AMD EPYC, Intel Xeon).", "r²SCAN-D3 single point, 6 runs (80 atoms): 6 to 23 s each on 16 vCPUs (AMD EPYC, Intel Xeon).", "HSE06 single point, 6 runs (80 atoms): 16 to 24 s each on 16 vCPUs (AMD EPYC, Intel Xeon)."]}